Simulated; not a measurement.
{"formula": "La2CuZn16", "space_group": "R3m", "property": "Bader charges", "method": {"name": "r²SCAN, with Bader's analysis of the density", "program": "our DFT code", "known_error": "In our tests on over 100 crystals, our DFT code's and VASP's mean charges of an element differed by 0.01 e in the median, and by about 0.3 e at most, in perchlorates, where our DFT code's match a calculation with all the electrons."}, "notes": ["Sites are numbered by element in the order of the structure's list, and are given only where an element's atoms differ by 0.05 e or more.", "A Bader charge is not an oxidation state: in a salt it's usually smaller, and in an alloy it also counts how the atoms share the space.", "Our own script averages the atoms' charges, and gives any maximum of the density on a bond between two like atoms of a non-metal or metalloid to those atoms.", "Electrons between the atoms, as in an electride, count as an atom's unless the density has a maximum there."], "values": {"mean_charges_e": {"La": 1.4, "Cu": -0.25, "Zn": -0.16}, "charges_of_unlike_sites_e": {"Zn1": -0.07, "Zn2": -0.19, "Zn3": -0.11, "Zn4": -0.21, "Zn5": -0.16}, "mean_basin_volumes_Å3": {"La": 22.2, "Cu": 14.7, "Zn": 15.5}}, "structure": {"cell": {"a": 8.981, "c": 13.179}, "sites": [["La", "3a", 0, 0, 0], ["La", "3a", 0, 0, 0.3256], ["Cu", "3a", 0, 0, 0.5643], ["Zn", "3a", 0, 0, 0.759], ["Zn", "9b", 0.1659, 0.8341, 0.1513], ["Zn", "9b", 0.164, 0.836, 0.4952], ["Zn", "9b", 0.1688, 0.8312, 0.8403], ["Zn", "18c", 0.0479, 0.3812, 0.3282]], "relaxed_in": "r²SCAN", "starting_structure": "a guess, made by putting other elements into a known structure and scaling its cell"}, "ground_state": {"method": "r²SCAN", "program": "our DFT code", "energy_above_hull_meV_per_atom": 18, "magnetic_order": "none"}, "run_times": {"this_property": ["Our DFT code, r²SCAN single point with Bader charges (19 atoms, 400 k-points): 50 s on 16 vCPUs (Intel Xeon)."]}}